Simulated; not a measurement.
{"material": "Pnnm FeAs₂(010) on Pm-3m LaAlO₃(110)", "family": "junctions of semiconductors and insulators", "design": {"substrate": "LaAlO3 Pm-3m", "film": "FeAs2", "fit": 1}, "method": "One abrupt interface between two stoichiometric slabs in vacuum, at 0 K, with the film strained to the substrate. Indices are on the axes of each space group's standard setting. Each crystal was relaxed beforehand in r²SCAN+rVV10 in VASP. The learned potential PET-MAD ranked its faces and endings, and with D3 chose the arrangement, and but for magnetic metals and some other magnets set the film's thinning and inner displacements and each slab's far face, which DFT holds as they are. r²SCAN+rVV10 in our DFT code (PAW, 480 eV, dipole correction) relaxed up to 6 Å on each side of the interface, and the same atoms of each slab alone, for up to three pairs of endings. The values are those of the pair with the highest work of separation less the cost of its two cuts, which is the potential's less what the bare slabs gain in DFT. Band edges are those of the unstrained bulk crystals in HSE06, plus any spin–orbit shift from r²SCAN in VASP, lined up by the atoms' potentials in each slab's middle, and followed to the interface along any field there.", "check_against_measurements": {"summary": "The valence offsets were compared with published measurements on 103 pairs, whatever face was measured, and the conduction offsets on 40, many of them derived from measured gaps. They were 0.91 and 0.93 eV off (root mean square). Half of the valence offsets were within 0.38 eV, but 19 missed by over 1 eV, and the worst by 3.9 eV. Sorted afterwards, those with a face that is said to be made neutral by a partly filled plane, or with a warning of a field, did no better than predicting no change, and those with a gap of over 6 eV were about 1.2 eV off. The work and the dipole are unchecked. About a fifth of the library was added after this comparison: most of its magnets, ordered alloys and semimetals, every crystal of over 24 atoms, and those with Pr, Nd or a noble gas.", "properties": {"valence offset": {"bar": "missed, with a mean error in a change of 0.92 eV, against a bar of 0.35 and 1.76 for predicting no change", "least_change_taken_as_resolved": "0.95 eV"}, "conduction offset": {"bar": "missed, with a mean error in a change of 0.70 eV, against a bar of 0.35 and 1.42 for predicting no change", "least_change_taken_as_resolved": "0.95 eV"}}}, "warnings": ["FeAs₂ is taken to have no magnetic order, and so has no spin here, whether or not r²SCAN would give it a moment.", "Nothing tests how far the two crystals would react in time, or whether this interface could be grown. Other faces, endings or oxygen contents can give very different values."], "caution": "Some of these results are doubtful; see the notes after them.", "substrate": {"formula": "LaAlO3", "space_group": "Pm-3m", "lattice_lengths_A": [3.775, 3.775, 3.775], "face": "(110)", "cells_in_the_ending": 1, "outer_planes_before_relaxing": "O, LaAlO at 1.3 Å, O₂ at 2.7 Å (the cut goes through a plane of O₂, and leaves it partly filled, with O)", "on_the_relaxed_bare_face": "each element's outermost atom lies at a depth of 0.0 Å for O, 0.9 Å for La and 1.1 Å for Al", "hse06_gap_eV": 4.87, "r2scan_rvv10_gap_without_spin_orbit_coupling_eV": 4.0, "spin_orbit_coupling_included": true, "bare_ionisation_energy_eV": 7.39, "bare_electron_affinity_eV": 2.52}, "film": {"formula": "FeAs2", "space_group": "Pnnm", "lattice_lengths_A": [5.241, 5.952, 2.864], "face": "(010)", "cells_in_the_ending": 1, "outer_planes_before_relaxing": "As, Fe at 0.8 Å, As at 1.6 Å, As at 3.0 Å", "on_the_relaxed_bare_face": "each element's outermost atom lies at a depth of 0.0 Å for As and 1.0 Å for Fe", "note": "The lattice lengths are the unstrained crystal's, and the bare levels the strained film's.", "hse06_gap_eV": 1.32, "r2scan_rvv10_gap_without_spin_orbit_coupling_eV": 0.52, "spin_orbit_coupling_included": true, "bare_ionisation_energy_eV": 5.9, "bare_electron_affinity_eV": 4.58}, "fit": "4 cells of FeAs₂(010) on 3 of LaAlO₃(110), with [100] along [1-10], in 60.5 Å² and 201 atoms; the film is strained by +1.9% and −1.1% in the plane and −0.1% along its normal", "values": {"valence_offset_eV": 2.01, "conduction_offset_eV": -1.53, "work_of_separation_J_per_m2": 1.29, "shortest_distance_across_A": 2.12, "interface_dipole_eV": 0.52, "alignment": "straddling (type I), with the lower conduction edge in FeAs₂ and the higher valence edge in FeAs₂"}, "standard_errors": {}, "definitions": {"valence_offset_eV": "The film's valence edge less the substrate's.", "conduction_offset_eV": "The film's conduction edge less the substrate's.", "work_of_separation_J_per_m2": "The energy to part the interface into two relaxed slabs, with the film still strained.", "shortest_distance_across_A": "The shortest distance between an atom of the substrate and one of the film.", "interface_dipole_eV": "How far joining raises the film's levels against the substrate's, from where a common vacuum level puts them."}, "search": ["the learned potential PET-MAD, with D3's dispersion, relaxed 32 placings, and has a work of separation of 1.48 J/m² for this one", "LaAlO₃ ends, before relaxing and in one cell of its face, in O, LaAlO at 1.3 Å, O₂ at 2.7 Å (the cut goes through a plane of O₂, and leaves it partly filled, with O)", "FeAs₂ ends, before relaxing and in one cell of its face, in As, Fe at 0.8 Å, As at 1.6 Å, As at 3.0 Å"], "other_endings": [], "bonding": "shortest distance across 2.12 Å (Fe–O, the film's atom first); contacts within 1.17 times their covalent radii and 0.7 Å of both atoms' shortest: Fe–O 5.0 per nm² at 2.12–2.27 Å, As–Al 3.3 per nm² at 2.80 Å, As–La 6.6 per nm² at 3.09–3.29 Å", "structure": {"cell_A": [[0.0, 5.338, 0.0], [-11.325, 0.0, 0.0], [0.0, 0.0, 56.0]], "symbols": "O La Al O O O La Al O O O La Al O O O La Al O O O La Al O O O La Al O O O La Al O O O La Al O O O La Al O O O La Al O O O La Al O O O La Al O O O La Al O O O La Al O O O La Al O O O La Al O O O La Al O O O La Al O O O La Al O O O La Al O O O La Al O O As Fe As As Fe As As Fe As As Fe As As Fe As As Fe As As Fe As As Fe As As Fe As As Fe As As Fe As As Fe As As Fe As As Fe As As Fe As As Fe As As Fe As As Fe As As Fe As As Fe As As Fe As As Fe As As Fe As As Fe As As Fe As As Fe As As Fe As As Fe As As Fe As As Fe As As Fe As As Fe As", "substrate_atoms": 105, "positions_from_the_learned_potential_A": [[-5.66, 4.32, 7.14], [-7.55, 5.28, 8.1], [-5.66, 2.82, 8.21], [-7.55, 2.53, 8.04], [-5.66, 1.28, 9.35], [-5.66, 3.9, 9.66], [-7.55, 2.65, 10.85], [-5.66, 0.0, 10.82], [-7.55, 0.02, 10.82], [-5.66, 4.06, 12.23], [-5.66, 1.38, 12.11], [-7.55, 0.0, 13.5], [-5.66, 2.67, 13.5], [-7.55, 2.67, 13.5], [-5.66, 1.33, 14.83], [-5.66, 4.0, 14.83], [-7.55, 2.67, 16.17], [-5.66, 0.0, 16.17], [-7.55, 0.0, 16.17], [-5.66, 4.0, 17.5], [-5.66, 1.33, 17.5], [-7.55, 0.0, 18.84], [-5.66, 2.67, 18.84], [-7.55, 2.67, 18.84], [-5.65, 1.37, 20.22], [-5.67, 4.04, 20.13], [-7.55, 2.66, 21.47], [-5.65, 5.33, 21.51], [-7.54, 0.03, 21.5], [-5.67, 3.94, 22.73], [-5.58, 1.22, 23.0], [-7.55, 5.2, 24.19], [-5.67, 2.73, 24.1], [-7.55, 2.6, 23.98], [-5.84, 4.06, 25.38], [-1.89, 4.32, 7.14], [-3.77, 5.28, 8.1], [-1.89, 2.82, 8.21], [-3.77, 2.53, 8.04], [-1.89, 1.28, 9.35], [-1.89, 3.9, 9.66], [-3.78, 2.65, 10.85], [-1.89, 0.0, 10.82], [-3.77, 0.02, 10.82], [-1.89, 4.06, 12.23], [-1.89, 1.38, 12.11], [-3.77, 0.0, 13.5], [-1.89, 2.67, 13.5], [-3.77, 2.67, 13.5], [-1.89, 1.33, 14.83], [-1.89, 4.0, 14.83], [-3.77, 2.67, 16.17], [-1.89, 0.0, 16.17], [-3.77, 0.0, 16.17], [-1.89, 4.0, 17.5], [-1.89, 1.33, 17.5], [-3.77, 0.0, 18.84], [-1.89, 2.67, 18.84], [-3.77, 2.67, 18.84], [-1.89, 1.37, 20.22], [-1.87, 4.04, 20.13], [-3.78, 2.66, 21.5], [-1.89, 5.34, 21.51], [-3.77, 5.32, 21.48], [-1.88, 3.94, 22.73], [-1.97, 1.22, 23.0], [-3.77, 5.24, 24.21], [-1.87, 2.73, 24.1], [-3.77, 2.77, 24.08], [-1.71, 4.07, 25.38], [-9.44, 4.32, 7.14], [-11.32, 5.28, 8.1], [-9.44, 2.82, 8.21], [-11.32, 2.53, 8.04], [-9.44, 1.28, 9.35], [-9.44, 3.9, 9.66], [-0.0, 2.65, 10.85], [-9.44, 0.0, 10.82], [-11.32, 0.02, 10.82], [-9.44, 4.06, 12.23], [-9.44, 1.38, 12.11], [0.0, 0.0, 13.5], [-9.44, 2.67, 13.5], [0.0, 2.67, 13.5], [-9.44, 1.33, 14.83], [-9.44, 4.0, 14.83], [0.0, 2.67, 16.17], [-9.44, 0.0, 16.17], [0.0, 0.0, 16.17], [-9.44, 4.0, 17.5], [-9.44, 1.33, 17.5], [0.0, 0.0, 18.84], [-9.44, 2.67, 18.84], [0.0, 2.67, 18.84], [-9.43, 1.38, 20.22], [-9.44, 4.06, 20.12], [-0.01, 2.67, 21.47], [-9.43, 0.0, 21.51], [-0.01, 0.03, 21.5], [-9.44, 3.92, 22.69], [-9.43, 1.2, 22.99], [-11.32, 5.2, 24.18], [-9.44, 2.71, 24.06], [-0.0, 2.59, 23.98], [-9.44, 4.07, 25.31], [-0.96, 4.41, 48.86], [-2.38, 0.69, 47.92], [-0.96, 2.45, 47.25], [-2.38, 5.14, 45.85], [-0.96, 3.42, 45.07], [-2.38, 1.73, 44.26], [-0.96, 4.38, 42.94], [-2.38, 0.76, 42.12], [-0.96, 2.47, 41.31], [-2.38, 5.14, 39.96], [-0.96, 3.43, 39.15], [-2.38, 1.71, 38.33], [-0.96, 4.38, 36.99], [-2.38, 0.76, 36.17], [-0.96, 2.47, 35.36], [-2.38, 5.14, 34.01], [-0.96, 3.43, 33.2], [-2.38, 1.71, 32.39], [-0.96, 4.38, 31.05], [-2.37, 0.76, 30.27], [-0.96, 2.48, 29.43], [-2.4, 5.11, 28.16], [-1.08, 3.4, 27.28], [-2.42, 1.62, 26.57], [-3.79, 4.41, 48.86], [-5.21, 0.69, 47.92], [-3.79, 2.45, 47.25], [-5.21, 5.14, 45.85], [-3.79, 3.42, 45.07], [-5.21, 1.73, 44.26], [-3.79, 4.38, 42.94], [-5.21, 0.76, 42.12], [-3.79, 2.47, 41.31], [-5.21, 5.14, 39.96], [-3.79, 3.43, 39.15], [-5.21, 1.71, 38.33], [-3.79, 4.38, 36.99], [-5.21, 0.76, 36.17], [-3.79, 2.47, 35.36], [-5.21, 5.14, 34.01], [-3.79, 3.43, 33.2], [-5.21, 1.71, 32.39], [-3.79, 4.41, 31.09], [-5.22, 0.76, 30.27], [-3.8, 2.47, 29.52], [-5.19, 5.11, 28.16], [-3.8, 3.33, 27.46], [-5.17, 1.61, 26.57], [-6.62, 4.41, 48.86], [-8.04, 0.69, 47.92], [-6.62, 2.45, 47.25], [-8.04, 5.14, 45.85], [-6.62, 3.42, 45.07], [-8.04, 1.73, 44.26], [-6.63, 4.38, 42.94], [-8.04, 0.76, 42.12], [-6.63, 2.47, 41.31], [-8.04, 5.14, 39.96], [-6.63, 3.43, 39.15], [-8.04, 1.71, 38.33], [-6.63, 4.38, 36.99], [-8.04, 0.76, 36.17], [-6.63, 2.47, 35.36], [-8.04, 5.14, 34.01], [-6.63, 3.43, 33.2], [-8.04, 1.71, 32.39], [-6.63, 4.38, 31.05], [-8.04, 0.76, 30.23], [-6.63, 2.48, 29.43], [-8.02, 5.12, 28.09], [-6.5, 3.4, 27.28], [-8.02, 1.71, 26.57], [-9.45, 4.41, 48.86], [-10.87, 0.69, 47.92], [-9.45, 2.45, 47.25], [-10.87, 5.14, 45.85], [-9.45, 3.42, 45.07], [-10.87, 1.73, 44.26], [-9.46, 4.38, 42.94], [-10.87, 0.76, 42.12], [-9.46, 2.47, 41.31], [-10.87, 5.14, 39.96], [-9.46, 3.43, 39.15], [-10.87, 1.71, 38.33], [-9.46, 4.38, 36.99], [-10.87, 0.76, 36.17], [-9.46, 2.47, 35.36], [-10.87, 5.14, 34.01], [-9.46, 3.43, 33.2], [-10.87, 1.71, 32.39], [-9.46, 4.38, 31.04], [-10.87, 0.75, 30.23], [-9.46, 2.49, 29.41], [-10.9, 5.12, 28.09], [-9.46, 3.42, 27.25], [-10.9, 1.71, 26.57]], "relaxed_positions_A": [[-5.66, 4.32, 7.14], [-7.55, 5.28, 8.1], [-5.66, 2.82, 8.21], [-7.55, 2.53, 8.04], [-5.66, 1.28, 9.35], [-5.66, 3.9, 9.66], [-7.55, 2.65, 10.85], [-5.66, 0.0, 10.82], [-7.55, 0.02, 10.82], [-5.66, 4.06, 12.23], [-5.66, 1.38, 12.11], [-7.55, 0.0, 13.5], [-5.66, 2.67, 13.5], [-7.55, 2.67, 13.5], [-5.66, 1.33, 14.83], [-5.66, 4.0, 14.83], [-7.55, 2.67, 16.17], [-5.66, 0.0, 16.17], [-7.55, 0.0, 16.17], [-5.66, 4.0, 17.5], [-5.66, 1.33, 17.5], [-7.55, 0.0, 18.84], [-5.66, 2.67, 18.84], [-7.55, 2.67, 18.84], [-5.66, 1.38, 20.23], [-5.67, 4.05, 20.12], [-7.54, 2.65, 21.49], [-5.66, 5.33, 21.51], [-7.54, 0.03, 21.52], [-5.66, 3.94, 22.73], [-5.59, 1.22, 23.02], [-7.55, 5.2, 24.2], [-5.66, 2.74, 24.11], [-7.54, 2.62, 23.99], [-5.79, 4.07, 25.4], [-1.89, 4.32, 7.14], [-3.77, 5.28, 8.1], [-1.89, 2.82, 8.21], [-3.77, 2.53, 8.04], [-1.89, 1.28, 9.35], [-1.89, 3.9, 9.66], [-3.78, 2.65, 10.85], [-1.89, 0.0, 10.82], [-3.77, 0.02, 10.82], [-1.89, 4.06, 12.23], [-1.89, 1.38, 12.11], [-3.77, 0.0, 13.5], [-1.89, 2.67, 13.5], [-3.77, 2.67, 13.5], [-1.89, 1.33, 14.83], [-1.89, 4.0, 14.83], [-3.77, 2.67, 16.17], [-1.89, 0.0, 16.17], [-3.77, 0.0, 16.17], [-1.89, 4.0, 17.5], [-1.89, 1.33, 17.5], [-3.77, 0.0, 18.84], [-1.89, 2.67, 18.84], [-3.77, 2.67, 18.84], [-1.89, 1.38, 20.23], [-1.88, 4.05, 20.12], [-3.78, 2.66, 21.51], [-1.9, 5.33, 21.51], [-3.78, 5.33, 21.49], [-1.89, 3.94, 22.73], [-1.96, 1.22, 23.02], [-3.78, 5.26, 24.23], [-1.89, 2.74, 24.11], [-3.78, 2.75, 24.08], [-1.75, 4.07, 25.4], [-9.44, 4.32, 7.14], [-11.32, 5.28, 8.1], [-9.44, 2.82, 8.21], [-11.32, 2.53, 8.04], [-9.44, 1.28, 9.35], [-9.44, 3.9, 9.66], [-0.0, 2.65, 10.85], [-9.44, 0.0, 10.82], [-11.32, 0.02, 10.82], [-9.44, 4.06, 12.23], [-9.44, 1.38, 12.11], [0.0, 0.0, 13.5], [-9.44, 2.67, 13.5], [0.0, 2.67, 13.5], [-9.44, 1.33, 14.83], [-9.44, 4.0, 14.83], [0.0, 2.67, 16.17], [-9.44, 0.0, 16.17], [0.0, 0.0, 16.17], [-9.44, 4.0, 17.5], [-9.44, 1.33, 17.5], [0.0, 0.0, 18.84], [-9.44, 2.67, 18.84], [0.0, 2.67, 18.84], [-9.44, 1.39, 20.23], [-9.44, 4.06, 20.12], [-0.01, 2.65, 21.49], [-9.44, 0.0, 21.52], [-0.01, 0.03, 21.52], [-9.44, 3.93, 22.72], [-9.44, 1.2, 23.02], [-11.32, 5.2, 24.2], [-9.44, 2.72, 24.08], [-0.01, 2.61, 23.99], [-9.44, 4.04, 25.36], [-0.96, 4.4, 49.01], [-2.38, 0.68, 48.07], [-0.96, 2.44, 47.4], [-2.38, 5.13, 46.0], [-0.96, 3.41, 45.22], [-2.38, 1.72, 44.41], [-0.96, 4.37, 43.08], [-2.38, 0.75, 42.27], [-0.96, 2.46, 41.46], [-2.38, 5.13, 40.11], [-0.96, 3.42, 39.3], [-2.38, 1.7, 38.48], [-0.96, 4.37, 37.14], [-2.38, 0.75, 36.32], [-0.96, 2.46, 35.51], [-2.38, 5.13, 34.16], [-0.96, 3.42, 33.35], [-2.38, 1.7, 32.53], [-0.96, 4.37, 31.19], [-2.37, 0.75, 30.38], [-0.95, 2.47, 29.56], [-2.38, 5.11, 28.24], [-1.04, 3.38, 27.42], [-2.39, 1.65, 26.64], [-3.79, 4.4, 49.01], [-5.21, 0.68, 48.07], [-3.79, 2.44, 47.4], [-5.21, 5.13, 46.0], [-3.79, 3.41, 45.22], [-5.21, 1.72, 44.41], [-3.79, 4.37, 43.08], [-5.21, 0.75, 42.27], [-3.79, 2.46, 41.46], [-5.21, 5.13, 40.11], [-3.79, 3.42, 39.3], [-5.21, 1.7, 38.48], [-3.79, 4.37, 37.14], [-5.21, 0.75, 36.32], [-3.79, 2.46, 35.51], [-5.21, 5.13, 34.16], [-3.79, 3.42, 33.35], [-5.21, 1.7, 32.53], [-3.79, 4.39, 31.21], [-5.22, 0.75, 30.39], [-3.79, 2.46, 29.62], [-5.2, 5.11, 28.25], [-3.8, 3.33, 27.55], [-5.2, 1.65, 26.65], [-6.62, 4.4, 49.01], [-8.04, 0.68, 48.07], [-6.62, 2.44, 47.4], [-8.04, 5.13, 46.0], [-6.62, 3.41, 45.22], [-8.04, 1.72, 44.41], [-6.62, 4.37, 43.08], [-8.04, 0.75, 42.27], [-6.62, 2.46, 41.46], [-8.04, 5.13, 40.11], [-6.62, 3.42, 39.3], [-8.04, 1.7, 38.48], [-6.62, 4.37, 37.14], [-8.04, 0.75, 36.32], [-6.62, 2.46, 35.51], [-8.04, 5.13, 34.16], [-6.62, 3.42, 33.35], [-8.04, 1.7, 32.53], [-6.63, 4.37, 31.19], [-8.04, 0.74, 30.38], [-6.64, 2.47, 29.56], [-8.03, 5.13, 28.21], [-6.55, 3.38, 27.43], [-8.04, 1.69, 26.66], [-9.45, 4.4, 49.01], [-10.87, 0.68, 48.07], [-9.45, 2.44, 47.4], [-10.87, 5.13, 46.0], [-9.45, 3.41, 45.22], [-10.87, 1.72, 44.41], [-9.46, 4.37, 43.08], [-10.87, 0.75, 42.27], [-9.46, 2.46, 41.46], [-10.87, 5.13, 40.11], [-9.46, 3.42, 39.3], [-10.87, 1.7, 38.48], [-9.46, 4.37, 37.14], [-10.87, 0.75, 36.32], [-9.46, 2.46, 35.51], [-10.87, 5.13, 34.16], [-9.46, 3.42, 33.35], [-10.87, 1.7, 32.53], [-9.46, 4.37, 31.19], [-10.87, 0.74, 30.38], [-9.46, 2.48, 29.55], [-10.88, 5.13, 28.21], [-9.45, 3.41, 27.38], [-10.87, 1.69, 26.66]], "largest_force_eV_per_A": 0.019}, "notes_on_the_results": {"warnings": ["LaAlO₃'s bare levels, and so the dipole, are those of its partly filled plane, and may be far from a real surface's. So may the line-up, where the crystals hardly bond."]}, "run_times": ["structure search with the learned potential PET-MAD and D3 (201 atoms): 324 s on 16 vCPUs (AMD EPYC).", "r²SCAN+rVV10 potentials and edges of a bulk crystal in our DFT code, 2 runs (5 to 6 atoms): 4 to 11 s each on 16 vCPUs (AMD EPYC).", "HSE06 band edges of a bulk crystal in our DFT code, 2 runs (5 to 6 atoms): 5 to 8 s each on 16 vCPUs (AMD EPYC).", "r²SCAN+rVV10 relaxation of a slab in our DFT code, 3 runs (96 to 201 atoms): 108 to 1,571 s each on 16 vCPUs (AMD EPYC).", "r²SCAN+rVV10 single point of a slab in our DFT code, 3 runs (96 to 201 atoms): 60 to 485 s each on 16 vCPUs (AMD EPYC, Intel Xeon)."]}